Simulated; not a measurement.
{"material": "F-43m AlSb(110) on P6₃/mmc BN(0001)", "family": "junctions of semiconductors and insulators", "design": {"substrate": "BN", "film": "AlSb", "fit": 1}, "method": "One abrupt interface between two stoichiometric slabs in vacuum, at 0 K, with the film strained to the substrate. Indices are on the axes of each space group's standard setting. Each crystal was relaxed beforehand in r²SCAN+rVV10 in VASP. The learned potential PET-MAD ranked its faces and endings, and with D3 chose the arrangement, and but for magnetic metals and some other magnets set the film's thinning and inner displacements and each slab's far face, which DFT holds as they are. r²SCAN+rVV10 in our DFT code (PAW, 480 eV, dipole correction) relaxed up to 6 Å on each side of the interface, and the same atoms of each slab alone, for up to three pairs of endings. The values are those of the pair with the highest work of separation less the cost of its two cuts, which is the potential's less what the bare slabs gain in DFT. Band edges are those of the unstrained bulk crystals in HSE06, plus any spin–orbit shift from r²SCAN in VASP, lined up by the atoms' potentials in each slab's middle, and followed to the interface along any field there.", "check_against_measurements": {"summary": "The valence offsets were compared with published measurements on 103 pairs, whatever face was measured, and the conduction offsets on 40, many of them derived from measured gaps. They were 0.91 and 0.93 eV off (root mean square). Half of the valence offsets were within 0.38 eV, but 19 missed by over 1 eV, and the worst by 3.9 eV. Sorted afterwards, those with a face that is said to be made neutral by a partly filled plane, or with a warning of a field, did no better than predicting no change, and those with a gap of over 6 eV were about 1.2 eV off. The work and the dipole are unchecked. About a fifth of the library was added after this comparison: most of its magnets, ordered alloys and semimetals, every crystal of over 24 atoms, and those with Pr, Nd or a noble gas.", "properties": {"valence offset": {"bar": "missed, with a mean error in a change of 0.92 eV, against a bar of 0.35 and 1.76 for predicting no change", "least_change_taken_as_resolved": "0.95 eV"}, "conduction offset": {"bar": "missed, with a mean error in a change of 0.70 eV, against a bar of 0.35 and 1.42 for predicting no change", "least_change_taken_as_resolved": "0.95 eV"}}}, "known_limit": "Our DFT code often warns that a k-mesh, which is shifted off Γ, lacks the crystal's symmetry. For 107 bulk crystals with that warning, the HSE06 gaps were within 0.1 eV of VASP's. Its effect on the slabs is untested.", "warnings": ["Nothing tests how far the two crystals would react in time, or whether this interface could be grown. Other faces, endings or oxygen contents can give very different values."], "substrate": {"formula": "BN", "space_group": "P6_3/mmc", "lattice_lengths_A": [2.502, 2.502, 6.471], "face": "(0001)", "cells_in_the_ending": 1, "outer_planes_before_relaxing": "BN, BN at 3.2 Å", "on_the_relaxed_bare_face": "each element's outermost atom lies at a depth of 0.0 Å for B and 0.0 Å for N", "hse06_gap_eV": 5.52, "r2scan_rvv10_gap_without_spin_orbit_coupling_eV": 4.72, "spin_orbit_coupling_included": false, "bare_ionisation_energy_eV": 6.58, "bare_electron_affinity_eV": 1.06}, "film": {"formula": "AlSb", "space_group": "F-43m", "lattice_lengths_A": [6.165, 6.165, 6.165], "face": "(110)", "cells_in_the_ending": 1, "outer_planes_before_relaxing": "AlSb, AlSb at 2.2 Å", "on_the_relaxed_bare_face": "each element's outermost atom lies at a depth of 0.0 Å for Sb and 0.8 Å for Al", "note": "The lattice lengths are the unstrained crystal's, and the bare levels the strained film's.", "hse06_gap_eV": 1.55, "r2scan_rvv10_gap_without_spin_orbit_coupling_eV": 1.45, "spin_orbit_coupling_included": true, "bare_ionisation_energy_eV": 5.1, "bare_electron_affinity_eV": 3.54}, "fit": "2 cells of AlSb(110) on 10 of BN(0001), with [1-10] along [1-100], in 54.2 Å² and 164 atoms; the film is strained by +1.5% and −0.6% in the plane and −0.4% along its normal", "values": {"valence_offset_eV": 1.69, "conduction_offset_eV": -2.27, "work_of_separation_J_per_m2": 0.21, "shortest_distance_across_A": 3.65, "interface_dipole_eV": 0.2, "alignment": "straddling (type I), with the lower conduction edge in AlSb and the higher valence edge in AlSb"}, "standard_errors": {}, "definitions": {"valence_offset_eV": "The film's valence edge less the substrate's.", "conduction_offset_eV": "The film's conduction edge less the substrate's.", "work_of_separation_J_per_m2": "The energy to part the interface into two relaxed slabs, with the film still strained.", "shortest_distance_across_A": "The shortest distance between an atom of the substrate and one of the film.", "interface_dipole_eV": "How far joining raises the film's levels against the substrate's, from where a common vacuum level puts them."}, "search": ["the learned potential PET-MAD, with D3's dispersion, relaxed 32 placings, and has a work of separation of 0.21 J/m² for this one", "BN ends, before relaxing and in one cell of its face, in BN, BN at 3.2 Å", "AlSb ends, before relaxing and in one cell of its face, in AlSb, AlSb at 2.2 Å"], "other_endings": [], "bonding": "shortest distance across 3.65 Å (Sb–B, the film's atom first); contacts within 1.17 times their covalent radii and 0.7 Å of both atoms' shortest: none", "structure": {"cell_A": [[0.0, 4.334, 0.0], [-12.511, 0.0, 0.0], [0.0, 0.0, 56.0]], "symbols": "B N B N B N B N B N B N B N B N B N B N B N B N B N B N B N B N B N B N B N B N B N B N B N B N B N B N B N B N B N B N B N B N B N B N B N B N B N B N B N B N B N B N B N B N B N B N B N B N B N B N B N B N B N B N B N B N B N B N B N B N Al Sb Al Sb Al Sb Al Sb Al Sb Al Sb Al Sb Al Sb Al Sb Al Sb Al Sb Al Sb Al Sb Al Sb Al Sb Al Sb Al Sb Al Sb Al Sb Al Sb Al Sb Al Sb", "substrate_atoms": 120, "positions_from_the_learned_potential_A": [[-9.99, 1.44, 6.82], [-8.74, 0.72, 6.82], [-8.77, 0.71, 10.15], [-10.02, 1.44, 10.15], [-10.01, 1.44, 13.52], [-8.76, 0.72, 13.52], [-8.76, 0.72, 16.75], [-10.01, 1.44, 16.75], [-10.0, 1.44, 20.11], [-8.75, 0.72, 20.11], [-8.76, 0.72, 23.48], [-10.01, 1.44, 23.45], [-11.24, 3.61, 6.82], [-9.99, 2.89, 6.82], [-10.02, 2.88, 10.15], [-11.27, 3.6, 10.15], [-11.26, 3.61, 13.52], [-10.01, 2.89, 13.52], [-10.01, 2.89, 16.75], [-11.26, 3.61, 16.75], [-11.25, 3.61, 20.11], [-10.0, 2.89, 20.11], [-10.01, 2.88, 23.47], [-11.26, 3.61, 23.45], [-7.49, 1.44, 6.82], [-6.24, 0.72, 6.82], [-6.27, 0.71, 10.15], [-7.52, 1.44, 10.15], [-7.51, 1.44, 13.52], [-6.26, 0.72, 13.52], [-6.26, 0.72, 16.75], [-7.51, 1.44, 16.75], [-7.5, 1.44, 20.11], [-6.25, 0.72, 20.11], [-6.26, 0.72, 23.45], [-7.51, 1.44, 23.47], [-8.74, 3.61, 6.82], [-7.49, 2.89, 6.82], [-7.52, 2.88, 10.15], [-8.77, 3.6, 10.15], [-8.76, 3.61, 13.52], [-7.51, 2.89, 13.52], [-7.51, 2.89, 16.75], [-8.76, 3.61, 16.75], [-8.75, 3.61, 20.11], [-7.5, 2.89, 20.11], [-7.51, 2.88, 23.47], [-8.76, 3.61, 23.48], [-4.99, 1.44, 6.82], [-3.74, 0.72, 6.82], [-3.76, 0.71, 10.15], [-5.01, 1.44, 10.15], [-5.0, 1.44, 13.52], [-3.75, 0.72, 13.52], [-3.75, 0.72, 16.75], [-5.0, 1.44, 16.75], [-5.0, 1.44, 20.11], [-3.75, 0.72, 20.11], [-3.76, 0.72, 23.45], [-5.01, 1.44, 23.42], [-6.24, 3.61, 6.82], [-4.99, 2.89, 6.82], [-5.01, 2.88, 10.15], [-6.27, 3.6, 10.15], [-6.26, 3.61, 13.52], [-5.0, 2.89, 13.52], [-5.0, 2.89, 16.75], [-6.26, 3.61, 16.75], [-6.25, 3.61, 20.11], [-5.0, 2.89, 20.11], [-5.01, 2.88, 23.44], [-6.26, 3.61, 23.45], [-2.49, 1.44, 6.82], [-1.23, 0.72, 6.82], [-1.26, 0.71, 10.15], [-2.51, 1.44, 10.15], [-2.5, 1.44, 13.52], [-1.25, 0.72, 13.52], [-1.25, 0.72, 16.75], [-2.5, 1.44, 16.75], [-2.5, 1.44, 20.11], [-1.24, 0.72, 20.11], [-1.26, 0.72, 23.47], [-2.51, 1.44, 23.47], [-3.74, 3.61, 6.82], [-2.49, 2.89, 6.82], [-2.51, 2.88, 10.15], [-3.76, 3.6, 10.15], [-3.75, 3.61, 13.52], [-2.5, 2.89, 13.52], [-2.5, 2.89, 16.75], [-3.75, 3.61, 16.75], [-3.75, 3.61, 20.11], [-2.5, 2.89, 20.11], [-2.51, 2.88, 23.48], [-3.76, 3.61, 23.45], [-12.49, 1.44, 6.82], [-11.24, 0.72, 6.82], [-11.27, 0.71, 10.15], [-0.01, 1.44, 10.15], [0.0, 1.44, 13.52], [-11.26, 0.72, 13.52], [-11.26, 0.72, 16.75], [0.0, 1.44, 16.75], [-12.5, 1.44, 20.11], [-11.25, 0.72, 20.11], [-11.26, 0.72, 23.46], [-0.0, 1.44, 23.46], [-1.23, 3.61, 6.82], [-12.49, 2.89, 6.82], [-0.01, 2.88, 10.15], [-1.26, 3.6, 10.15], [-1.25, 3.61, 13.52], [0.0, 2.89, 13.52], [0.0, 2.89, 16.75], [-1.25, 3.61, 16.75], [-1.24, 3.61, 20.11], [-12.5, 2.89, 20.11], [-0.0, 2.89, 23.47], [-1.25, 3.61, 23.48], [-6.16, 0.03, 48.38], [-4.9, 2.19, 49.18], [-3.54, 2.19, 46.87], [-1.97, 0.03, 46.74], [-6.62, 0.02, 44.59], [-5.05, 2.19, 44.63], [-3.51, 2.18, 42.44], [-1.94, 0.01, 42.44], [-6.64, 0.01, 40.27], [-5.07, 2.18, 40.27], [-3.51, 2.18, 38.1], [-1.94, 0.01, 38.1], [-6.64, 0.01, 35.93], [-5.07, 2.18, 35.93], [-3.51, 2.18, 33.76], [-1.94, 0.01, 33.76], [-6.62, 0.02, 31.61], [-5.05, 2.19, 31.57], [-3.55, 2.2, 29.32], [-1.98, 0.03, 29.46], [-6.17, 0.03, 27.85], [-4.92, 2.2, 27.04], [-12.42, 0.03, 48.38], [-11.15, 2.19, 49.18], [-9.8, 2.19, 46.87], [-8.23, 0.03, 46.74], [-0.37, 0.02, 44.59], [-11.3, 2.19, 44.63], [-9.76, 2.18, 42.44], [-8.2, 0.01, 42.44], [-0.38, 0.01, 40.27], [-11.33, 2.18, 40.27], [-9.76, 2.18, 38.1], [-8.2, 0.01, 38.1], [-0.38, 0.01, 35.93], [-11.33, 2.18, 35.93], [-9.76, 2.18, 33.76], [-8.2, 0.01, 33.76], [-0.36, 0.02, 31.61], [-11.31, 2.19, 31.57], [-9.81, 2.2, 29.32], [-8.24, 0.03, 29.46], [-12.43, 0.04, 27.84], [-11.18, 2.21, 27.03]], "relaxed_positions_A": [[-9.99, 1.44, 6.82], [-8.74, 0.72, 6.82], [-8.77, 0.71, 10.15], [-10.02, 1.44, 10.15], [-10.01, 1.44, 13.52], [-8.76, 0.72, 13.52], [-8.76, 0.72, 16.75], [-10.01, 1.44, 16.75], [-10.0, 1.45, 20.1], [-8.75, 0.72, 20.1], [-8.76, 0.72, 23.44], [-10.01, 1.44, 23.42], [-11.24, 3.61, 6.82], [-9.99, 2.89, 6.82], [-10.02, 2.88, 10.15], [-11.27, 3.6, 10.15], [-11.26, 3.61, 13.52], [-10.01, 2.89, 13.52], [-10.01, 2.89, 16.75], [-11.26, 3.61, 16.75], [-11.26, 3.61, 20.1], [-10.0, 2.89, 20.1], [-10.01, 2.88, 23.44], [-11.26, 3.61, 23.43], [-7.49, 1.44, 6.82], [-6.24, 0.72, 6.82], [-6.27, 0.71, 10.15], [-7.52, 1.44, 10.15], [-7.51, 1.44, 13.52], [-6.26, 0.72, 13.52], [-6.26, 0.72, 16.75], [-7.51, 1.44, 16.75], [-7.5, 1.45, 20.1], [-6.25, 0.72, 20.1], [-6.26, 0.72, 23.43], [-7.51, 1.44, 23.45], [-8.74, 3.61, 6.82], [-7.49, 2.89, 6.82], [-7.52, 2.88, 10.15], [-8.77, 3.6, 10.15], [-8.76, 3.61, 13.52], [-7.51, 2.89, 13.52], [-7.51, 2.89, 16.75], [-8.76, 3.61, 16.75], [-8.75, 3.61, 20.1], [-7.5, 2.89, 20.1], [-7.51, 2.88, 23.45], [-8.76, 3.61, 23.45], [-4.99, 1.44, 6.82], [-3.74, 0.72, 6.82], [-3.76, 0.71, 10.15], [-5.01, 1.44, 10.15], [-5.0, 1.44, 13.52], [-3.75, 0.72, 13.52], [-3.75, 0.72, 16.75], [-5.0, 1.44, 16.75], [-5.0, 1.45, 20.1], [-3.75, 0.72, 20.1], [-3.76, 0.72, 23.42], [-5.01, 1.44, 23.4], [-6.24, 3.61, 6.82], [-4.99, 2.89, 6.82], [-5.01, 2.88, 10.15], [-6.27, 3.6, 10.15], [-6.26, 3.61, 13.52], [-5.0, 2.89, 13.52], [-5.0, 2.89, 16.75], [-6.26, 3.61, 16.75], [-6.25, 3.61, 20.1], [-5.0, 2.89, 20.1], [-5.01, 2.88, 23.42], [-6.26, 3.61, 23.44], [-2.49, 1.44, 6.82], [-1.23, 0.72, 6.82], [-1.26, 0.71, 10.15], [-2.51, 1.44, 10.15], [-2.5, 1.44, 13.52], [-1.25, 0.72, 13.52], [-1.25, 0.72, 16.75], [-2.5, 1.44, 16.75], [-2.5, 1.45, 20.1], [-1.25, 0.72, 20.1], [-1.26, 0.72, 23.45], [-2.51, 1.44, 23.45], [-3.74, 3.61, 6.82], [-2.49, 2.89, 6.82], [-2.51, 2.88, 10.15], [-3.76, 3.6, 10.15], [-3.75, 3.61, 13.52], [-2.5, 2.89, 13.52], [-2.5, 2.89, 16.75], [-3.75, 3.61, 16.75], [-3.75, 3.61, 20.1], [-2.5, 2.89, 20.1], [-2.51, 2.88, 23.45], [-3.76, 3.61, 23.43], [-12.49, 1.44, 6.82], [-11.24, 0.72, 6.82], [-11.27, 0.71, 10.15], [-0.01, 1.44, 10.15], [0.0, 1.44, 13.52], [-11.26, 0.72, 13.52], [-11.26, 0.72, 16.75], [0.0, 1.44, 16.75], [-12.51, 1.45, 20.1], [-11.26, 0.72, 20.1], [-11.26, 0.72, 23.43], [-0.0, 1.44, 23.44], [-1.23, 3.61, 6.82], [-12.49, 2.89, 6.82], [-0.01, 2.88, 10.15], [-1.26, 3.6, 10.15], [-1.25, 3.61, 13.52], [0.0, 2.89, 13.52], [0.0, 2.89, 16.75], [-1.25, 3.61, 16.75], [-1.25, 3.61, 20.1], [-12.51, 2.89, 20.1], [-0.0, 2.88, 23.44], [-1.25, 3.61, 23.46], [-6.17, 0.04, 48.38], [-4.9, 2.21, 49.18], [-3.55, 2.21, 46.87], [-1.98, 0.04, 46.74], [-6.63, 0.04, 44.59], [-5.05, 2.2, 44.63], [-3.51, 2.19, 42.44], [-1.95, 0.03, 42.44], [-6.64, 0.03, 40.27], [-5.08, 2.19, 40.27], [-3.51, 2.19, 38.1], [-1.95, 0.03, 38.1], [-6.64, 0.03, 35.93], [-5.08, 2.19, 35.93], [-3.51, 2.19, 33.76], [-1.95, 0.03, 33.76], [-6.64, 0.02, 31.6], [-5.06, 2.19, 31.57], [-3.56, 2.19, 29.33], [-1.99, 0.02, 29.44], [-6.18, 0.03, 27.78], [-4.89, 2.19, 27.0], [-12.43, 0.04, 48.38], [-11.16, 2.21, 49.18], [-9.8, 2.21, 46.87], [-8.24, 0.04, 46.74], [-0.37, 0.04, 44.59], [-11.31, 2.2, 44.63], [-9.77, 2.19, 42.44], [-8.21, 0.03, 42.44], [-0.39, 0.03, 40.27], [-11.33, 2.19, 40.27], [-9.77, 2.19, 38.1], [-8.21, 0.03, 38.1], [-0.39, 0.03, 35.93], [-11.33, 2.19, 35.93], [-9.77, 2.19, 33.76], [-8.21, 0.03, 33.76], [-0.38, 0.02, 31.6], [-11.32, 2.19, 31.57], [-9.81, 2.19, 29.33], [-8.24, 0.02, 29.43], [-12.44, 0.03, 27.79], [-11.15, 2.19, 27.01]], "largest_force_eV_per_A": 0.031}, "run_times": ["structure search with the learned potential PET-MAD and D3 (164 atoms): 532 s on 16 vCPUs (AMD EPYC).", "r²SCAN+rVV10 potentials and edges of a bulk crystal in our DFT code, 2 runs (2 to 4 atoms): 3 to 8 s each on 16 vCPUs (AMD EPYC).", "HSE06 band edges of a bulk crystal in our DFT code, 2 runs (2 to 4 atoms): 4 to 15 s each on 16 vCPUs (AMD EPYC).", "r²SCAN+rVV10 relaxation of a slab in our DFT code, 3 runs (44 to 164 atoms): 56 to 183 s each on 16 vCPUs (AMD EPYC, Intel Xeon).", "r²SCAN+rVV10 single point of a slab in our DFT code, 3 runs (44 to 164 atoms): 32 to 98 s each on 16 vCPUs (AMD EPYC, Intel Xeon)."]}